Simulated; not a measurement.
{"material": "P-31c Ti₆O(0001) on P6₃/mmc BN(0001)", "family": "metals on semiconductors and insulators", "design": {"substrate": "BN", "film": "Ti6O", "fit": 1}, "method": "One abrupt interface between two stoichiometric slabs in vacuum, at 0 K, with the film strained to the substrate. Indices are on the axes of each space group's standard setting. Each crystal was relaxed beforehand in r²SCAN+rVV10 in VASP. The learned potential PET-MAD ranked its faces and endings, and with D3 chose the arrangement, and but for magnetic metals and some other magnets set the film's thinning and inner displacements and each slab's far face, which DFT holds as they are. r²SCAN+rVV10 in our DFT code (PAW, 480 eV, dipole correction) relaxed up to 6 Å on each side of the interface, and the same atoms of each slab alone, for up to three pairs of endings. The values are those of the pair with the highest work of separation less the cost of its two cuts, which is the potential's less what the bare slabs gain in DFT. Band edges are those of the unstrained bulk crystals in HSE06, plus any spin–orbit shift from r²SCAN in VASP, lined up by the atoms' potentials in each slab's middle, and followed to the interface along any field there.", "check_against_measurements": {"summary": "The barriers were compared with published measurements on 249 pairs, whatever face was measured and with a pair's two barriers related by its measured gap, and were 0.45 eV off for electrons and 0.53 for holes (root mean square), with the largest misses on wide gaps. Their differences between two substrates under one metal beat predicting none, though for electrons only narrowly without the gaps of over 5 eV, but those between two metals on one substrate didn't: they were 0.44 eV off against 0.38, though 70% of those measured at 0.2 eV or more had the right sign. The works were compared with those of 62 pairs, mostly from liquid drops on ceramics or glass and then raised by 28% (the median by which the solid metals' calculated surface energies exceed their liquids' measured surface tensions), and were 0.76 J/m² too high on average, most of all on nitrides, SiC and diamond, and their differences were worse than predicting none (1.04 against 0.54 J/m²). The dipole is unchecked. Where two metals' barriers were calculated to differ by 0.65 eV or more, the measured difference was typically a third of that, so a ranking of metals is the calculation's, and may not hold in real contacts. The 25 electron barriers that were calculated at 0.6 eV or less, with 1.5 eV or more for holes, were 0.5 eV too low on average. About a fifth of the library was added after this comparison: most of its magnets, ordered alloys and semimetals, every crystal of over 24 atoms, and those with Pr, Nd or a noble gas. Eleven electron barriers with those metals, seven of them Cr's, were then 0.77 eV off, or 0.43 without Cr on BN, which was 2.2 eV too low. Three more were stopped unfinished.", "properties": {"electron barrier": {"bar": "missed, with an error in a change of substrate of 0.63 eV, against a bar of 0.40 and 1.31 for predicting no change", "least_change_taken_as_resolved": "0.65 eV"}, "hole barrier": {"bar": "missed, with an error in a change of substrate of 0.80 eV, against a bar of 0.40 and 1.71 for predicting no change", "least_change_taken_as_resolved": "0.8 eV"}}, "failed": {"a barrier's change between two metals on one substrate": "an error of 0.44 eV, against a bar of 0.40 and 0.38 for predicting no change", "work of separation": "an error in a change of 1.04 J/m², against a bar of 0.45 and 0.54 for predicting no change"}}, "known_limit": "Against measurements of liquid metals on crystals with a gap, this method's works of separation did worse than predicting no change. They are those of ideal, clean faces, and can be many times the measured ones, above all on diamond, SiC and nitrides.", "warnings": ["Nothing tests how far the two crystals would react in time, or whether this interface could be grown. Other faces, endings or oxygen contents can give very different values."], "substrate": {"formula": "BN", "space_group": "P6_3/mmc", "lattice_lengths_A": [2.502, 2.502, 6.471], "face": "(0001)", "cells_in_the_ending": 1, "outer_planes_before_relaxing": "BN, BN at 3.2 Å", "on_the_relaxed_bare_face": "each element's outermost atom lies at a depth of 0.0 Å for B and 0.0 Å for N", "hse06_gap_eV": 5.52, "r2scan_rvv10_gap_without_spin_orbit_coupling_eV": 4.72, "spin_orbit_coupling_included": false, "bare_ionisation_energy_eV": 6.58, "bare_electron_affinity_eV": 1.07}, "film": {"formula": "Ti6O", "space_group": "P-31c", "lattice_lengths_A": [5.097, 5.097, 9.437], "face": "(0001)", "cells_in_the_ending": 1, "outer_planes_before_relaxing": "Ti₃, Ti₃ at 2.2 Å", "on_the_relaxed_bare_face": "each element's outermost atom lies at a depth of 0.0 Å for Ti and 3.5 Å for O", "note": "The lattice lengths are the unstrained crystal's, and the bare levels the strained film's.", "bare_work_function_eV": 4.78}, "fit": "1 cell of Ti₆O(0001) on 4 of BN(0001), with [1-210] along [11-20], in 21.7 Å² and 69 atoms; the film is strained by −1.8% and −1.8% in the plane and +1.0% along its normal", "values": {"electron_barrier_eV": 2.08, "hole_barrier_eV": 3.44, "work_of_separation_J_per_m2": 1.0, "shortest_distance_across_A": 2.24, "interface_dipole_eV": 1.63}, "standard_errors": {}, "definitions": {"electron_barrier_eV": "The substrate's conduction edge less the Fermi level.", "hole_barrier_eV": "The Fermi level less the substrate's valence edge.", "work_of_separation_J_per_m2": "The energy to part the interface into two relaxed slabs, with the film still strained.", "shortest_distance_across_A": "The shortest distance between an atom of the substrate and one of the film.", "interface_dipole_eV": "How far joining raises the film's levels against the substrate's, from where a common vacuum level puts them."}, "search": ["the learned potential PET-MAD, with D3's dispersion, relaxed 32 placings of 2 pairs of endings, and has a work of separation of 0.65 J/m² for this one", "BN ends, before relaxing and in one cell of its face, in BN, BN at 3.2 Å", "Ti₆O ends, before relaxing and in one cell of its face, in Ti₃, Ti₃ at 2.2 Å"], "other_endings": ["in the same DFT with Ti₆O ending in O, Ti₃ at 1.2 Å, which ranks 0.65 J/m² behind: electron barrier 2.78 eV, hole barrier 2.74 eV, dipole +0.31 eV and work of separation 0.37 J/m², with a bare work function of 4.15 eV for Ti₆O and O–B nearest across (its joined cell's furthest atom, of O, moved 0.27 Å)"], "bonding": "shortest distance across 2.24 Å (Ti–B, the film's atom first); contacts within 1.17 times their covalent radii and 0.7 Å of both atoms' shortest: Ti–B 36.9 per nm² at 2.24–2.82 Å, Ti–N 23.1 per nm² at 2.33–2.57 Å", "structure": {"cell_A": [[5.005, 0.0, 0.0], [-2.502, 4.334, 0.0], [0.0, 0.0, 44.8]], "symbols": "B N B N B N B N B N B N B N B N B N B N B N B N B N B N B N B N B N B N B N B N B N B N B N B N O Ti Ti Ti Ti Ti Ti O Ti Ti Ti Ti Ti Ti O Ti Ti Ti Ti Ti Ti", "substrate_atoms": 48, "positions_from_the_learned_potential_A": [[0.02, 1.44, 6.71], [1.27, 0.72, 6.71], [1.24, 0.71, 10.03], [-0.01, 1.44, 10.03], [0.0, 1.44, 13.4], [1.25, 0.72, 13.4], [1.25, 0.72, 16.64], [0.0, 1.44, 16.64], [0.01, 1.45, 19.97], [1.26, 0.72, 19.97], [1.25, 0.52, 23.2], [0.01, 1.27, 23.21], [-1.23, 3.61, 6.71], [0.02, 2.89, 6.71], [-0.01, 2.88, 10.03], [-1.26, 3.6, 10.03], [-1.25, 3.61, 13.4], [0.0, 2.89, 13.4], [0.0, 2.89, 16.64], [-1.25, 3.61, 16.64], [-1.24, 3.61, 19.97], [0.01, 2.89, 19.96], [0.04, 2.77, 23.38], [-1.25, 3.43, 23.18], [2.52, 1.44, 6.71], [3.77, 0.72, 6.71], [3.74, 0.71, 10.03], [2.49, 1.44, 10.03], [2.5, 1.44, 13.4], [3.75, 0.72, 13.4], [3.75, 0.72, 16.64], [2.5, 1.44, 16.64], [2.51, 1.45, 19.97], [3.77, 0.72, 19.98], [3.75, 0.59, 22.98], [2.49, 1.27, 23.22], [1.27, 3.61, 6.71], [2.52, 2.89, 6.71], [2.49, 2.88, 10.03], [1.24, 3.6, 10.03], [1.25, 3.61, 13.4], [2.5, 2.89, 13.4], [2.5, 2.89, 16.64], [1.25, 3.61, 16.64], [1.26, 3.61, 19.97], [2.52, 2.89, 19.96], [2.47, 2.77, 23.37], [1.26, 3.5, 22.96], [0.45, 0.16, 38.09], [2.08, 0.16, 37.06], [2.14, 3.08, 37.08], [-0.37, 1.56, 37.07], [-1.21, 3.05, 34.83], [3.78, 0.14, 34.82], [1.28, 1.61, 34.82], [0.44, 3.05, 33.6], [-0.38, 1.62, 32.35], [2.1, 3.05, 32.35], [2.12, 0.15, 32.35], [1.26, 1.59, 30.08], [3.79, 0.17, 30.08], [-1.23, 3.05, 30.08], [0.46, 0.15, 28.84], [2.12, 0.17, 27.61], [2.07, 3.06, 27.66], [-0.4, 1.54, 27.59], [-1.24, 3.08, 25.43], [3.78, 0.0, 25.15], [1.29, 1.63, 25.35]], "relaxed_positions_A": [[0.02, 1.44, 6.71], [1.27, 0.72, 6.71], [1.24, 0.71, 10.03], [-0.01, 1.44, 10.03], [0.0, 1.44, 13.4], [1.25, 0.72, 13.4], [1.25, 0.72, 16.64], [0.0, 1.44, 16.64], [-0.02, 1.39, 19.9], [1.23, 0.66, 19.9], [1.2, 0.52, 23.3], [-0.05, 1.27, 23.1], [-1.23, 3.61, 6.71], [0.02, 2.89, 6.71], [-0.01, 2.88, 10.03], [-1.26, 3.6, 10.03], [-1.25, 3.61, 13.4], [0.0, 2.89, 13.4], [0.0, 2.89, 16.64], [-1.25, 3.61, 16.64], [-1.27, 3.55, 19.9], [-0.02, 2.83, 19.9], [-0.04, 2.73, 23.15], [-1.28, 3.42, 23.11], [2.52, 1.44, 6.71], [3.77, 0.72, 6.71], [3.74, 0.71, 10.03], [2.49, 1.44, 10.03], [2.5, 1.44, 13.4], [3.75, 0.72, 13.4], [3.75, 0.72, 16.64], [2.5, 1.44, 16.64], [2.48, 1.39, 19.9], [3.74, 0.66, 19.9], [3.7, 0.58, 22.91], [2.45, 1.27, 23.21], [1.27, 3.61, 6.71], [2.52, 2.89, 6.71], [2.49, 2.88, 10.03], [1.24, 3.6, 10.03], [1.25, 3.61, 13.4], [2.5, 2.89, 13.4], [2.5, 2.89, 16.64], [1.25, 3.61, 16.64], [1.24, 3.55, 19.9], [2.49, 2.83, 19.9], [2.46, 2.75, 23.32], [1.21, 3.48, 23.02], [0.55, 0.31, 38.08], [2.17, 0.31, 37.05], [2.23, 3.23, 37.06], [-0.27, 1.71, 37.06], [-1.12, 3.2, 34.82], [3.88, 0.3, 34.81], [1.37, 1.77, 34.81], [0.54, 3.2, 33.59], [-0.29, 1.77, 32.34], [2.19, 3.2, 32.34], [2.22, 0.3, 32.34], [1.36, 1.75, 30.08], [3.9, 0.34, 30.07], [-1.12, 3.21, 30.08], [0.57, 0.31, 28.83], [2.24, 0.31, 27.61], [2.18, 3.23, 27.63], [-0.32, 1.67, 27.51], [-1.22, 3.33, 25.43], [3.84, 0.24, 25.12], [1.42, 1.78, 25.38]], "largest_force_eV_per_A": 0.042}, "run_times": ["structure search with the learned potential PET-MAD and D3 (69 atoms): 195 s on 16 vCPUs (AMD EPYC).", "r²SCAN+rVV10 potentials and edges of a bulk crystal in our DFT code (4 atoms): 3 s on 16 vCPUs (AMD EPYC).", "HSE06 band edges of a bulk crystal in our DFT code (4 atoms): 4 s on 16 vCPUs (AMD EPYC).", "r²SCAN+rVV10 relaxation of a slab in our DFT code, 5 runs (21 to 69 atoms): 48 to 607 s each on 16 vCPUs (Intel Xeon).", "r²SCAN+rVV10 single point of a slab in our DFT code, 5 runs (21 to 69 atoms): 51 to 324 s each on 16 vCPUs (Intel Xeon)."]}